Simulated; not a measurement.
{"material": "Pnma LaYO₃(110) on P6₃mc ZnO(11-20)", "family": "junctions of semiconductors and insulators", "design": {"substrate": "ZnO", "film": "LaYO3", "fit": 1}, "method": "One abrupt interface between two stoichiometric slabs in vacuum, at 0 K, with the film strained to the substrate. Indices are on the axes of each space group's standard setting. Each crystal was relaxed beforehand in r²SCAN+rVV10 in VASP. The learned potential PET-MAD ranked its faces and endings, and with D3 chose the arrangement, and but for magnetic metals and some other magnets set the film's thinning and inner displacements and each slab's far face, which DFT holds as they are. r²SCAN+rVV10 in our DFT code (PAW, 480 eV, dipole correction) relaxed up to 6 Å on each side of the interface, and the same atoms of each slab alone, for up to three pairs of endings. The values are those of the pair with the highest work of separation less the cost of its two cuts, which is the potential's less what the bare slabs gain in DFT. Band edges are those of the unstrained bulk crystals in HSE06, plus any spin–orbit shift from r²SCAN in VASP, lined up by the atoms' potentials in each slab's middle, and followed to the interface along any field there.", "check_against_measurements": {"summary": "The valence offsets were compared with published measurements on 103 pairs, whatever face was measured, and the conduction offsets on 40, many of them derived from measured gaps. They were 0.91 and 0.93 eV off (root mean square). Half of the valence offsets were within 0.38 eV, but 19 missed by over 1 eV, and the worst by 3.9 eV. Sorted afterwards, those with a face that is said to be made neutral by a partly filled plane, or with a warning of a field, did no better than predicting no change, and those with a gap of over 6 eV were about 1.2 eV off. The work and the dipole are unchecked. About a fifth of the library was added after this comparison: most of its magnets, ordered alloys and semimetals, every crystal of over 24 atoms, and those with Pr, Nd or a noble gas.", "properties": {"valence offset": {"bar": "missed, with a mean error in a change of 0.92 eV, against a bar of 0.35 and 1.76 for predicting no change", "least_change_taken_as_resolved": "0.95 eV"}, "conduction offset": {"bar": "missed, with a mean error in a change of 0.70 eV, against a bar of 0.35 and 1.42 for predicting no change", "least_change_taken_as_resolved": "0.95 eV"}}}, "warnings": ["Nothing tests how far the two crystals would react in time, or whether this interface could be grown. Other faces, endings or oxygen contents can give very different values."], "caution": "Some of these results are doubtful; see the notes after them.", "substrate": {"formula": "ZnO", "space_group": "P6_3mc", "lattice_lengths_A": [3.232, 3.232, 5.202], "face": "(11-20)", "cells_in_the_ending": 1, "outer_planes_before_relaxing": "Zn₂O₂, Zn₂O₂ at 1.6 Å", "on_the_relaxed_bare_face": "each element's outermost atom lies at a depth of 0.0 Å for O and 0.2 Å for Zn", "hse06_gap_eV": 2.52, "r2scan_rvv10_gap_without_spin_orbit_coupling_eV": 1.19, "spin_orbit_coupling_included": true, "bare_ionisation_energy_eV": 7.15, "bare_electron_affinity_eV": 4.63}, "film": {"formula": "LaYO3", "space_group": "Pnma", "lattice_lengths_A": [6.075, 8.487, 5.868], "face": "(110)", "cells_in_the_ending": 1, "outer_planes_before_relaxing": "La, O₂ at 0.4 Å, O at 0.9 Å, Y₂ at 1.5 Å (the cut goes through a plane of LaO₃, and leaves it partly filled, with O₂)", "on_the_relaxed_bare_face": "each element's outermost atom lies at a depth of 0.0 Å for La, 0.3 Å for O and 1.3 Å for Y", "note": "The lattice lengths are the unstrained crystal's, and the bare levels the strained film's.", "hse06_gap_eV": 6.36, "r2scan_rvv10_gap_without_spin_orbit_coupling_eV": 4.99, "spin_orbit_coupling_included": true, "bare_ionisation_energy_eV": 5.17, "bare_electron_affinity_eV": -1.19}, "fit": "1 cell of LaYO₃(110) on 2 of ZnO(11-20), with [001] along [1-100], in 58.2 Å² and 192 atoms; the film is strained by −0.3% and −4.6% in the plane and +2.4% along its normal", "values": {"valence_offset_eV": 0.1, "conduction_offset_eV": 3.94, "work_of_separation_J_per_m2": 1.68, "shortest_distance_across_A": 1.91, "interface_dipole_eV": -1.88, "alignment": "between types I and II, as the two valence edges are nearly level"}, "standard_errors": {}, "definitions": {"valence_offset_eV": "The film's valence edge less the substrate's.", "conduction_offset_eV": "The film's conduction edge less the substrate's.", "work_of_separation_J_per_m2": "The energy to part the interface into two relaxed slabs, with the film still strained.", "shortest_distance_across_A": "The shortest distance between an atom of the substrate and one of the film.", "interface_dipole_eV": "How far joining raises the film's levels against the substrate's, from where a common vacuum level puts them."}, "search": ["the learned potential PET-MAD, with D3's dispersion, relaxed 32 placings, and has a work of separation of 1.75 J/m² for this one", "ZnO ends, before relaxing and in one cell of its face, in Zn₂O₂, Zn₂O₂ at 1.6 Å", "LaYO₃ ends, before relaxing and in one cell of its face, in La, O₂ at 0.4 Å, O at 0.9 Å, Y₂ at 1.5 Å (the cut goes through a plane of LaO₃, and leaves it partly filled, with O₂)"], "other_endings": [], "bonding": "shortest distance across 1.91 Å (O–Zn, the film's atom first); contacts within 1.17 times their covalent radii and 0.7 Å of both atoms' shortest: O–Zn 5.2 per nm² at 1.91–1.94 Å, La–O 1.7 per nm² at 2.34 Å, Y–O 3.4 per nm² at 2.36–2.45 Å", "structure": {"cell_A": [[0.0, 5.598, 0.0], [-10.404, 0.0, 0.0], [0.0, 0.0, 56.0]], "symbols": "Zn Zn O O Zn Zn O O Zn Zn O O Zn Zn O O Zn Zn O O Zn Zn O O Zn Zn O O Zn Zn O O Zn Zn O O Zn Zn O O Zn Zn O O Zn Zn O O Zn Zn O O Zn Zn O O Zn Zn O O Zn Zn O O Zn Zn O O Zn Zn O O Zn Zn O O Zn Zn O O Zn Zn O O Zn Zn O O Zn Zn O O Zn Zn O O Zn Zn O O Zn Zn O O Zn Zn O O Zn Zn O O La O O O Y Y O O La O O La O O Y Y O O La O O La O O Y Y O O La O O La O O Y Y O O La O O La O O Y Y O O La O O La O O Y Y O O La O O La O O Y Y O O La O O La O O Y Y O O O La", "substrate_atoms": 112, "positions_from_the_learned_potential_A": [[-5.34, 0.71, 7.06], [-2.74, 4.9, 7.06], [-1.96, 0.98, 6.82], [-4.56, 4.63, 6.82], [-5.2, 3.69, 8.38], [-2.6, 1.91, 8.39], [-1.97, 3.76, 8.44], [-4.57, 1.84, 8.44], [-5.21, 0.92, 10.07], [-2.61, 4.68, 10.07], [-1.98, 0.95, 10.03], [-4.58, 4.65, 10.03], [-5.2, 3.73, 11.66], [-2.6, 1.87, 11.66], [-1.97, 3.73, 11.66], [-4.57, 1.87, 11.66], [-5.2, 0.93, 13.27], [-2.6, 4.66, 13.27], [-1.97, 0.93, 13.27], [-4.57, 4.66, 13.27], [-5.2, 3.73, 14.89], [-2.6, 1.87, 14.89], [-1.97, 3.73, 14.89], [-4.57, 1.87, 14.89], [-5.2, 0.93, 16.5], [-2.6, 4.66, 16.5], [-1.97, 0.93, 16.5], [-4.57, 4.66, 16.5], [-5.2, 3.73, 18.12], [-2.6, 1.87, 18.12], [-1.97, 3.73, 18.12], [-4.57, 1.87, 18.12], [-5.2, 0.93, 19.74], [-2.6, 4.66, 19.74], [-1.97, 0.93, 19.74], [-4.57, 4.66, 19.74], [-5.2, 3.73, 21.35], [-2.6, 1.87, 21.35], [-1.97, 3.73, 21.35], [-4.57, 1.87, 21.35], [-5.26, 0.9, 22.87], [-2.58, 4.7, 22.95], [-1.94, 0.96, 22.97], [-4.56, 4.68, 22.93], [-5.21, 3.72, 24.48], [-2.61, 1.96, 24.51], [-1.98, 3.83, 24.62], [-4.58, 1.88, 24.41], [-5.37, 0.91, 25.89], [-2.6, 4.9, 26.2], [-1.92, 1.14, 26.17], [-4.57, 4.74, 26.06], [-5.33, 3.67, 27.48], [-2.64, 2.39, 27.5], [-1.82, 4.16, 27.84], [-4.54, 1.95, 27.27], [-0.14, 0.71, 7.06], [-7.94, 4.9, 7.06], [-7.16, 0.98, 6.82], [-9.76, 4.63, 6.82], [-0.0, 3.69, 8.38], [-7.8, 1.91, 8.39], [-7.17, 3.76, 8.44], [-9.77, 1.84, 8.44], [-0.01, 0.92, 10.07], [-7.81, 4.68, 10.07], [-7.19, 0.95, 10.03], [-9.79, 4.65, 10.03], [-10.4, 3.73, 11.66], [-7.8, 1.87, 11.66], [-7.18, 3.73, 11.66], [-9.78, 1.87, 11.66], [-10.4, 0.93, 13.27], [-7.8, 4.66, 13.27], [-7.18, 0.93, 13.27], [-9.78, 4.66, 13.27], [-10.4, 3.73, 14.89], [-7.8, 1.87, 14.89], [-7.18, 3.73, 14.89], [-9.78, 1.87, 14.89], [-10.4, 0.93, 16.5], [-7.8, 4.66, 16.5], [-7.18, 0.93, 16.5], [-9.78, 4.66, 16.5], [-10.4, 3.73, 18.12], [-7.8, 1.87, 18.12], [-7.18, 3.73, 18.12], [-9.78, 1.87, 18.12], [-10.4, 0.93, 19.74], [-7.8, 4.66, 19.74], [-7.18, 0.93, 19.74], [-9.78, 4.66, 19.74], [-10.4, 3.73, 21.35], [-7.8, 1.87, 21.35], [-7.18, 3.73, 21.35], [-9.78, 1.87, 21.35], [-10.37, 0.93, 22.98], [-7.81, 4.61, 23.0], [-7.23, 0.89, 22.99], [-9.78, 4.65, 23.0], [-0.02, 3.7, 24.58], [-7.84, 1.78, 24.64], [-7.18, 3.65, 24.62], [-9.81, 1.83, 24.68], [-10.4, 0.85, 26.29], [-7.79, 4.45, 26.33], [-7.29, 0.76, 26.27], [-9.75, 4.59, 26.25], [-0.08, 3.45, 27.6], [-7.94, 1.48, 28.04], [-7.25, 3.35, 27.9], [-9.96, 1.7, 28.13], [-6.06, 3.76, 49.18], [-8.12, 4.63, 48.82], [-6.35, 1.62, 48.79], [-3.87, 3.06, 48.45], [-4.42, 1.07, 47.76], [-9.74, 3.78, 47.69], [-5.69, 4.85, 47.16], [-2.64, 0.25, 46.82], [-7.68, 0.74, 46.94], [-0.87, 2.91, 46.42], [-9.84, 5.47, 46.47], [-3.07, 3.69, 46.3], [-8.25, 2.98, 46.34], [-5.15, 1.94, 45.95], [-6.32, 3.72, 45.28], [-1.08, 0.97, 45.4], [-7.45, 5.49, 44.69], [-4.39, 4.41, 44.34], [-9.63, 3.85, 44.32], [-2.66, 1.96, 44.12], [-1.29, 4.85, 43.94], [-4.76, 1.04, 43.76], [-9.99, 1.64, 43.76], [-6.87, 2.68, 43.43], [-8.05, 0.92, 42.8], [-2.85, 3.72, 42.8], [-9.23, 4.77, 42.16], [-6.12, 0.22, 41.83], [-0.92, 0.81, 41.82], [-4.42, 2.68, 41.6], [-3.04, 5.47, 41.46], [-6.54, 3.6, 41.25], [-1.34, 3.02, 41.24], [-8.64, 1.96, 40.9], [-9.81, 3.72, 40.27], [-4.61, 0.92, 40.27], [-0.58, 5.49, 39.64], [-7.88, 4.43, 39.3], [-2.68, 3.84, 39.29], [-6.18, 1.97, 39.07], [-4.81, 4.76, 38.94], [-8.31, 1.04, 38.72], [-3.1, 1.63, 38.71], [-10.4, 2.68, 38.38], [-1.17, 0.92, 37.74], [-6.37, 3.72, 37.74], [-2.35, 4.77, 37.11], [-9.65, 0.22, 36.77], [-4.44, 0.81, 36.76], [-7.94, 2.68, 36.54], [-6.57, 5.47, 36.41], [-10.06, 3.6, 36.19], [-4.87, 3.02, 36.18], [-1.76, 1.96, 35.84], [-2.93, 3.72, 35.22], [-8.14, 0.92, 35.21], [-4.16, 5.46, 34.61], [-1.01, 4.46, 34.25], [-6.21, 3.87, 34.21], [-9.69, 2.06, 34.07], [-8.31, 4.77, 33.89], [-1.35, 1.07, 33.57], [-6.59, 1.64, 33.76], [-3.47, 2.7, 33.32], [-4.65, 0.94, 32.77], [-9.91, 3.78, 32.63], [-5.95, 4.91, 31.97], [-2.87, 0.24, 31.53], [-7.89, 0.91, 31.82], [-1.06, 2.65, 31.52], [-10.16, 0.14, 31.66], [-3.2, 3.57, 31.1], [-8.44, 3.02, 31.18], [-5.46, 2.18, 31.07], [-6.76, 3.82, 30.13], [-0.86, 1.1, 30.06], [-7.26, 0.41, 29.52], [-4.7, 4.18, 29.25], [-2.68, 1.89, 29.36], [-4.77, 0.86, 29.3]], "relaxed_positions_A": [[-5.34, 0.71, 7.06], [-2.74, 4.9, 7.06], [-1.96, 0.98, 6.82], [-4.56, 4.63, 6.82], [-5.2, 3.69, 8.38], [-2.6, 1.91, 8.39], [-1.97, 3.76, 8.44], [-4.57, 1.84, 8.44], [-5.21, 0.92, 10.07], [-2.61, 4.68, 10.07], [-1.98, 0.95, 10.03], [-4.58, 4.65, 10.03], [-5.2, 3.73, 11.66], [-2.6, 1.87, 11.66], [-1.97, 3.73, 11.66], [-4.57, 1.87, 11.66], [-5.2, 0.93, 13.27], [-2.6, 4.66, 13.27], [-1.97, 0.93, 13.27], [-4.57, 4.66, 13.27], [-5.2, 3.73, 14.89], [-2.6, 1.87, 14.89], [-1.97, 3.73, 14.89], [-4.57, 1.87, 14.89], [-5.2, 0.93, 16.5], [-2.6, 4.66, 16.5], [-1.97, 0.93, 16.5], [-4.57, 4.66, 16.5], [-5.2, 3.73, 18.12], [-2.6, 1.87, 18.12], [-1.97, 3.73, 18.12], [-4.57, 1.87, 18.12], [-5.2, 0.93, 19.74], [-2.6, 4.66, 19.74], [-1.97, 0.93, 19.74], [-4.57, 4.66, 19.74], [-5.2, 3.73, 21.35], [-2.6, 1.87, 21.35], [-1.97, 3.73, 21.35], [-4.57, 1.87, 21.35], [-5.26, 0.9, 22.88], [-2.58, 4.71, 22.95], [-1.94, 0.97, 22.96], [-4.56, 4.68, 22.92], [-5.2, 3.71, 24.49], [-2.6, 1.96, 24.52], [-1.98, 3.84, 24.6], [-4.57, 1.87, 24.41], [-5.35, 0.91, 25.92], [-2.59, 4.91, 26.2], [-1.91, 1.15, 26.16], [-4.56, 4.72, 26.06], [-5.3, 3.67, 27.5], [-2.63, 2.39, 27.52], [-1.8, 4.15, 27.8], [-4.52, 1.94, 27.29], [-0.14, 0.71, 7.06], [-7.94, 4.9, 7.06], [-7.16, 0.98, 6.82], [-9.76, 4.63, 6.82], [-0.0, 3.69, 8.38], [-7.8, 1.91, 8.39], [-7.17, 3.76, 8.44], [-9.77, 1.84, 8.44], [-0.01, 0.92, 10.07], [-7.81, 4.68, 10.07], [-7.19, 0.95, 10.03], [-9.79, 4.65, 10.03], [-10.4, 3.73, 11.66], [-7.8, 1.87, 11.66], [-7.18, 3.73, 11.66], [-9.78, 1.87, 11.66], [-10.4, 0.93, 13.27], [-7.8, 4.66, 13.27], [-7.18, 0.93, 13.27], [-9.78, 4.66, 13.27], [-10.4, 3.73, 14.89], [-7.8, 1.87, 14.89], [-7.18, 3.73, 14.89], [-9.78, 1.87, 14.89], [-10.4, 0.93, 16.5], [-7.8, 4.66, 16.5], [-7.18, 0.93, 16.5], [-9.78, 4.66, 16.5], [-10.4, 3.73, 18.12], [-7.8, 1.87, 18.12], [-7.18, 3.73, 18.12], [-9.78, 1.87, 18.12], [-10.4, 0.93, 19.74], [-7.8, 4.66, 19.74], [-7.18, 0.93, 19.74], [-9.78, 4.66, 19.74], [-10.4, 3.73, 21.35], [-7.8, 1.87, 21.35], [-7.18, 3.73, 21.35], [-9.78, 1.87, 21.35], [-10.37, 0.94, 23.0], [-7.81, 4.61, 23.01], [-7.23, 0.9, 22.98], [-9.78, 4.65, 22.99], [-0.01, 3.71, 24.59], [-7.83, 1.78, 24.65], [-7.17, 3.64, 24.62], [-9.8, 1.83, 24.67], [-10.38, 0.84, 26.31], [-7.77, 4.45, 26.34], [-7.28, 0.76, 26.26], [-9.72, 4.59, 26.24], [-0.05, 3.46, 27.61], [-7.92, 1.48, 28.06], [-7.23, 3.36, 27.9], [-9.94, 1.69, 28.12], [-6.04, 3.77, 49.24], [-8.1, 4.64, 48.87], [-6.32, 1.63, 48.84], [-3.85, 3.07, 48.5], [-4.39, 1.08, 47.81], [-9.72, 3.79, 47.74], [-5.67, 4.86, 47.21], [-2.61, 0.26, 46.87], [-7.65, 0.75, 47.0], [-0.85, 2.92, 46.47], [-9.82, 5.47, 46.52], [-3.04, 3.7, 46.35], [-8.23, 2.99, 46.39], [-5.13, 1.95, 46.0], [-6.3, 3.72, 45.33], [-1.06, 0.98, 45.45], [-7.43, 5.49, 44.74], [-4.37, 4.42, 44.39], [-9.6, 3.86, 44.37], [-2.64, 1.97, 44.17], [-1.27, 4.86, 43.99], [-4.74, 1.05, 43.81], [-9.96, 1.65, 43.81], [-6.85, 2.69, 43.48], [-8.03, 0.93, 42.85], [-2.83, 3.73, 42.85], [-9.21, 4.77, 42.21], [-6.1, 0.22, 41.88], [-0.89, 0.81, 41.87], [-4.39, 2.69, 41.65], [-3.02, 5.48, 41.51], [-6.51, 3.61, 41.3], [-1.32, 3.03, 41.29], [-8.62, 1.96, 40.95], [-9.79, 3.73, 40.32], [-4.59, 0.93, 40.32], [-0.56, 5.5, 39.69], [-7.86, 4.44, 39.35], [-2.66, 3.85, 39.34], [-6.15, 1.98, 39.12], [-4.78, 4.77, 38.99], [-8.28, 1.05, 38.77], [-3.08, 1.64, 38.76], [-10.38, 2.69, 38.43], [-1.15, 0.93, 37.79], [-6.35, 3.73, 37.79], [-2.33, 4.77, 37.16], [-9.62, 0.22, 36.82], [-4.42, 0.81, 36.81], [-7.92, 2.69, 36.6], [-6.55, 5.48, 36.46], [-10.04, 3.61, 36.24], [-4.84, 3.03, 36.23], [-1.74, 1.96, 35.9], [-2.91, 3.73, 35.27], [-8.11, 0.93, 35.26], [-4.12, 5.46, 34.63], [-1.0, 4.47, 34.27], [-6.18, 3.88, 34.27], [-9.64, 2.05, 34.07], [-8.28, 4.79, 33.92], [-1.33, 1.08, 33.64], [-6.56, 1.64, 33.8], [-3.48, 2.71, 33.38], [-4.64, 0.95, 32.82], [-9.89, 3.8, 32.66], [-5.91, 4.93, 31.97], [-2.86, 0.27, 31.52], [-7.87, 0.93, 31.87], [-1.06, 2.67, 31.58], [-10.13, 0.14, 31.68], [-3.2, 3.58, 31.16], [-8.44, 3.03, 31.18], [-5.45, 2.19, 31.1], [-6.74, 3.83, 30.16], [-0.83, 1.14, 30.12], [-7.23, 0.41, 29.51], [-4.68, 4.19, 29.26], [-2.64, 1.92, 29.38], [-4.73, 0.86, 29.36]], "largest_force_eV_per_A": 0.049}, "notes_on_the_results": {"warnings": ["In the slab of LaYO₃, the elements' potentials have shifted from the bulk's by amounts that differ by 0.26 eV, and their mean places its edges.", "LaYO₃'s bare levels, and so the dipole, are those of its partly filled plane, and may be far from a real surface's. So may the line-up, where the crystals hardly bond."]}, "run_times": ["structure search with the learned potential PET-MAD and D3 (192 atoms): 421 s on 16 vCPUs (AMD EPYC).", "r²SCAN+rVV10 potentials and edges of a bulk crystal in our DFT code, 2 runs (4 to 20 atoms): 4 to 8 s each on 16 vCPUs (AMD EPYC).", "HSE06 band edges of a bulk crystal in our DFT code (4 atoms): 13 s on 16 vCPUs (Intel Xeon).", "HSE06 band edges of a bulk crystal in our DFT code (20 atoms): 29 s on 60 vCPUs (AMD EPYC).", "r²SCAN+rVV10 relaxation of a slab in our DFT code, 3 runs (80 to 192 atoms): 71 to 762 s each on 16 vCPUs (AMD EPYC, Intel Xeon).", "r²SCAN+rVV10 single point of a slab in our DFT code, 3 runs (80 to 192 atoms): 33 to 206 s each on 16 vCPUs (AMD EPYC, Intel Xeon)."]}